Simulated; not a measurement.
{"formula": "GaCmO3", "space_group": "Pnma", "property": "orbital make-up of the electronic states", "method": {"name": "r²SCAN, with Löwdin's projections of the states", "program": "our DFT code", "known_error": "In our tests on 61 crystals, our DFT code and VASP agreed within 0.05 eV on a centre and 1 point on a share nine times in ten, but another choice of orbitals often changes a share by 10 to 60% of itself, and typically moves a centre by 0.1 eV, or by 0.3 for an early metal's d and 0.7 for a metal's p."}, "notes": ["Our DFT code projects the states on free atoms' orbitals, made orthogonal by Löwdin's method, and our own script averages over energy, so counts and shares are approximate.", "A shell's centre is the mean energy of the middle 80% of its filled states, over all its element's atoms, and its marks are the means around their 10% and 90% points. Its count includes its share of the bonds, so a formally empty shell has one too.", "What a shell has below the lowest energy that is counted, as in the 2s bands of N, O and F, is left out, so its count can be short.", "Energies are from the valence-band top, and states are counted down to −12 eV, or −17 for Ga 4s. A shell may have gaps between its marks, so its centre is a mean and needn't be a level. Weight in a distant band can pull a mark far out, and the centre too.", "In reality the 5f states of Cm are much changed by spin–orbit coupling and by correlation, which are left out, so their figures are only a rough guide.", "The shares of the highest filled and the lowest empty state are means over any states that are degenerate with them. Those within 0.3 eV can differ, since a flatter band nearby can outweigh that state.", "The d shell of Cm is wide enough to take in part of the neighbours' states, so its weight in the filled states can be too high.", "The remaining notes are on the crystal's structure and ground state.", "Nearly all the compounds of Cm from which the hull is built are copies of like elements' compounds, so a missing competing phase is likelier than usual.", "The gap in r²SCAN is typically 20 to 30% too narrow, by our tests.", "With spin–orbit coupling a gap in r²SCAN is usually too narrow, so it needn't be nearer the real one than the gap without.", "r²SCAN can choose the wrong magnetic order, or give one to a crystal that really has none."], "caution": "Some of these results are doubtful; see the notes after them.", "values": {"filled_shells": {"Ga 4s": {"electrons_per_atom": 0.5, "centre_eV": -6.39, "lower_mark_eV": -9.7, "upper_mark_eV": -3.2}, "Ga 4p": {"electrons_per_atom": 0.7, "centre_eV": -4.14, "lower_mark_eV": -5.9, "upper_mark_eV": -2.2}, "Cm 6d": {"electrons_per_atom": 1.1, "centre_eV": -3.1, "lower_mark_eV": -5.5, "upper_mark_eV": -1.1}, "Cm 5f": {"electrons_per_atom": 7.1, "centre_eV": -0.79, "lower_mark_eV": -2.1, "upper_mark_eV": -0.2}, "O 2p": {"electrons_per_atom": 4.9, "centre_eV": -2.59, "lower_mark_eV": -5.2, "upper_mark_eV": -0.8}}, "shares_within_0.3_eV_of_the_valence_band_top_percent": {"Cm 5f": 63, "O 2p": 33, "Cm 6d": 2, "the rest": 1}, "shares_within_0.3_eV_of_the_conduction_band_bottom_percent": {"Ga 4s": 39, "O 2p": 11, "Cm 5f": 4, "Ga 4p": 1, "Cm 6d": 1, "the rest": 43}, "shares_of_the_highest_filled_state_percent": {"Cm 5f": 59, "O 2p": 38, "Cm 6d": 2, "the rest": 1}, "shares_of_the_lowest_empty_state_percent": {"Ga 4s": 39, "O 2p": 10, "Cm 5f": 1, "the rest": 49}}, "structure": {"cell": {"a": 5.534, "b": 7.706, "c": 5.403}, "sites": [["Ga", "4a", 0, 0, 0], ["Cm", "4c", 0.0501, 0.25, 0.4876], ["O", "4c", 0.4782, 0.25, 0.5864], ["O", "8d", 0.2079, 0.546, 0.7082]], "relaxed_in": "r²SCAN", "starting_structure": "a guess, made by putting other elements into another crystal's structure, with its cell estimated from like compounds, by learned potentials and a fit to DFT's volumes"}, "ground_state": {"method": "r²SCAN", "program": "our DFT code", "energy_above_hull_meV_per_atom": 15, "magnetic_order": "antiferromagnetic"}, "notes_on_the_results": {"notes": ["The rest of the states lies in shells that aren't named, such as most elements' outer s, or in no orbital, as between the atoms. At the conduction-band bottom it is so large that the named shells are a poor description. Most metals' empty p shells aren't projected on, so their neighbours' counts and shares take in part of that weight."]}, "run_times": {"this_property": ["Our DFT code, r²SCAN single point with density of states (20 atoms, 100 k-points, 800-point k-mesh for the density of states, spin-polarised): 2.8 min on 16 vCPUs (Intel Xeon)."]}}